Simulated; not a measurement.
{"formula": "Ba2Si2O5(OH)2·H2O", "space_group": "Fdd2", "property": "Bader charges", "method": {"name": "r²SCAN, with Bader's analysis of the density", "program": "our DFT code", "known_error": "In our tests on over 100 crystals, our DFT code's and VASP's mean charges of an element differed by 0.01 e in the median, and by about 0.3 e at most, in perchlorates, where our DFT code's match a calculation with all the electrons."}, "notes": ["Sites are numbered by element in the order of the structure's list, and are given only where an element's atoms differ by 0.05 e or more.", "A Bader charge is not an oxidation state: in a salt it's usually smaller, and in an alloy it also counts how the atoms share the space.", "Our own script averages the atoms' charges, and gives any maximum of the density on a bond between two like atoms of a non-metal or metalloid to those atoms.", "The remaining notes are on the crystal's structure and ground state.", "The gap in r²SCAN is typically 20 to 30% too narrow, by our tests."], "structure": {"cell": {"a": 12.354, "b": 21.265, "c": 6.334}, "sites": [["Ba", "16b", 0.0745, 0.1764, 0], ["H", "16b", 0.0306, 0.3293, 0.9676], ["H", "16b", 0.0396, 0.0283, 0.087], ["Si", "16b", 0.0734, 0.0652, 0.4935], ["O", "8a", 0, 0, 0.5115], ["O", "8a", 0, 0, 0.9893], ["O", "16b", 0.0145, 0.1208, 0.622], ["O", "16b", 0.0601, 0.2968, 0.8634], ["O", "16b", 0.1026, 0.08, 0.2522]], "relaxed_in": "r²SCAN", "starting_structure": "a guess, made by putting other elements into another crystal's structure, and relaxing or resizing it with learned potentials"}, "values": {"mean_charges_e": {"Ba": 1.66, "H": 0.64, "Si": 3.31, "O": -1.56}, "charges_of_unlike_sites_e": {"O1": -1.7, "O2": -1.31, "O3": -1.6, "O4": -1.54, "O5": -1.61}, "mean_basin_volumes_Å3": {"Ba": 25.2, "H": 1.5, "Si": 2.9, "O": 18.1}}, "ground_state": {"method": "r²SCAN", "program": "our DFT code", "energy_above_hull_meV_per_atom": 2, "magnetic_order": "none"}, "run_times": {"this_property": ["Our DFT code, r²SCAN single point with Bader charges (32 atoms, 96 k-points): 11 s on 16 vCPUs (AMD EPYC)."]}}